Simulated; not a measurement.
{"series": "Single impacts of Ar at 25 eV on bare Si(100), with buckled dimers (p(2×2)), after adding 13.5 F per nm², along the normal", "what_changes": "the aim", "about": "These values are gathered from the members' own records, and the series may have further members that aren't given here. A pair of members is compared in the methods that have both. The methods disagree on it if two put it in opposite orders, each by more than any stated margin, and it's otherwise too close to tell if one is within that margin. Signs are counted likewise. A percentage is null where the mean size is within the margin. Agreement between methods doesn't show that they're right.", "quantities": [{"quantity": "the share of its energy that the projectile takes away, in %", "methods_and_checks": ["Each value is from one trajectory of a neutral atom into a slab at rest, by Born–Oppenheimer dynamics in VASP in the functional that is named. It hasn't been checked against measurements. The periodic cells are small, which can change what leaves and the damage. Such cells were tested against much larger ones with Ar, on a learned potential. Where either cell lost an atom off its top, both lost as many in about 70%. The counts of broken bonds differed by 28% of their mean. Bonds are judged by distance."], "members": [{"member": "a point 0.1 Å from the highest Si atom", "note": "In r²SCAN: The Ar is reflected, and keeps 2.20 eV (8.8% of its energy). Knocked off the top: SiF₂. Once relaxed, atoms of the slab that have moved by over 1 Å: 3 F (the deepest began 0.5 Å beneath the host's top). The furthest move is 1.97 Å. Bonds between its remaining atoms that are broken: none. New ones: 1 Si–Si (2.30 Å).", "r²SCAN": 8.8}, {"member": "a point 0.1 Å from the highest atom, which is F", "note": "In r²SCAN: The Ar is reflected, and keeps 0.84 eV (3.4% of its energy). Nothing else leaves within 530 fs. The impact reaches the slab's back, so the slab wasn't relaxed. Its own record lists a doubt.", "r²SCAN": 3.4}, {"member": "a point 0.1 Å from the middle of the widest gap between the top atoms", "note": "In r²SCAN: The Ar is reflected, and keeps 0.52 eV (2.1% of its energy). Knocked off the top: SiF₂. Once relaxed, atoms of the slab that have moved by over 1 Å: 1 F (it began 0.5 Å beneath the host's top). The furthest move is 2.15 Å. Bonds between its remaining atoms that are broken: none. New ones: 1 Si–F (1.61 Å). Its own record lists a doubt.", "r²SCAN": 2.1}, {"member": "point 1 of an evenly scattered sequence", "note": "In r²SCAN: The Ar is reflected, and keeps 1.18 eV (4.7% of its energy). Nothing else leaves within 336 fs. Once relaxed, atoms of the slab that have moved by over 1 Å: 3 Si and 6 F (the deepest began 2.4 Å beneath the host's top), of which 1 took a like atom's place (1 with no change of bonds, as when a group turns). The furthest move is 3.06 Å. Bonds between its remaining atoms that are broken: 3 Si–Si and 1 Si–F. New ones: 2 Si–Si and 2 Si–F (1.62 to 2.36 Å).", "r²SCAN": 4.7}, {"member": "point 2 of an evenly scattered sequence", "note": "In r²SCAN: The Ar is reflected, and keeps 2.65 eV (10.6% of its energy). Nothing else leaves within 336 fs. Once relaxed, atoms of the slab that have moved by over 1 Å: 2 Si and 4 F (the deepest began 2.2 Å beneath the host's top), of which 2 took a like atom's place (1 with no change of bonds, as when a group turns). The furthest move is 3.67 Å. Bonds between its remaining atoms that are broken: 2 Si–Si and 2 Si–F. New ones: 2 Si–F and 1 Si–Si (1.63 to 2.45 Å).", "r²SCAN": 10.6}]}, {"quantity": "the projectile's greatest depth beneath the host's highest atom, in Å", "methods_and_checks": ["Each value is from one trajectory of a neutral atom into a slab at rest, by Born–Oppenheimer dynamics in VASP in the functional that is named. It hasn't been checked against measurements."], "members": [{"member": "a point 0.1 Å from the highest Si atom", "r²SCAN": -1.31}, {"member": "a point 0.1 Å from the highest atom, which is F", "note": "Its own record lists a doubt.", "r²SCAN": -0.31}, {"member": "a point 0.1 Å from the middle of the widest gap between the top atoms", "note": "Its own record lists a doubt.", "r²SCAN": 2.81}, {"member": "point 1 of an evenly scattered sequence", "r²SCAN": -0.92}, {"member": "point 2 of an evenly scattered sequence", "r²SCAN": 1.36}]}, {"quantity": "the greatest kinetic energy of any of the slab's atoms, in eV", "methods_and_checks": ["Each value is from one trajectory of a neutral atom into a slab at rest, by Born–Oppenheimer dynamics in VASP in the functional that is named. It hasn't been checked against measurements."], "members": [{"member": "a point 0.1 Å from the highest Si atom", "r²SCAN": 7.42}, {"member": "a point 0.1 Å from the highest atom, which is F", "note": "Its own record lists a doubt.", "r²SCAN": 17.64}, {"member": "a point 0.1 Å from the middle of the widest gap between the top atoms", "note": "Its own record lists a doubt.", "r²SCAN": 6.65}, {"member": "point 1 of an evenly scattered sequence", "r²SCAN": 8.69}, {"member": "point 2 of an evenly scattered sequence", "r²SCAN": 6.89}]}, {"quantity": "the potential energy at the step with the greatest force on the projectile, in eV", "methods_and_checks": ["Single points in VASP on structures from one r²SCAN trajectory for each member, counted from the slab at rest and the projectile far away. All the methods share those structures, and what an impact leaves is partly chance, so their agreement doesn't make a jump between members a trend. No such energy has been checked against a measurement."], "members": [{"member": "a point 0.1 Å from the highest Si atom", "r²SCAN": 12.99, "r²SCAN+rVV10": 12.84, "PBEsol": 12.35, "RPBE": 13.52}, {"member": "a point 0.1 Å from the highest atom, which is F", "note": "Its own record lists a doubt.", "r²SCAN": 9.55, "r²SCAN+rVV10": 9.45, "PBEsol": 9.06, "RPBE": 9.82}, {"member": "a point 0.1 Å from the middle of the widest gap between the top atoms", "note": "Its own record lists a doubt.", "r²SCAN": 14.5, "r²SCAN+rVV10": 14.3, "PBEsol": 13.22, "RPBE": 14.65}, {"member": "point 1 of an evenly scattered sequence", "r²SCAN": 8.69, "r²SCAN+rVV10": 8.59, "PBEsol": 8.32, "RPBE": 9.05}, {"member": "point 2 of an evenly scattered sequence", "r²SCAN": 5.83, "r²SCAN+rVV10": 5.67, "PBEsol": 5.48, "RPBE": 6.54, "HSE06": 5.89}], "agreement": {"margin": 0.2, "all methods": {"on_each_member's_sign": {"agree": 5, "disagree": 0}, "on_each_pair's_order": {"agree": 10, "disagree": 0}}, "r²SCAN+rVV10 against r²SCAN": {"on_each_member's_sign": {"agree": 5, "disagree": 0}, "on_each_pair's_order": {"agree": 10, "disagree": 0}, "mean_difference": -0.142, "mean_absolute_difference_as_percent_of_the_mean_size": 1.4, "mean_absolute_difference_in_changes_between_members_as_percent_of_their_mean_size": 1.2}, "PBEsol against r²SCAN": {"on_each_member's_sign": {"agree": 5, "disagree": 0}, "on_each_pair's_order": {"agree": 10, "disagree": 0}, "mean_difference": -0.626, "mean_absolute_difference_as_percent_of_the_mean_size": 6.1, "mean_absolute_difference_in_changes_between_members_as_percent_of_their_mean_size": 9.8}, "RPBE against r²SCAN": {"on_each_member's_sign": {"agree": 5, "disagree": 0}, "on_each_pair's_order": {"agree": 10, "disagree": 0}, "mean_difference": 0.404, "mean_absolute_difference_as_percent_of_the_mean_size": 3.9, "mean_absolute_difference_in_changes_between_members_as_percent_of_their_mean_size": 6.4}}}, {"quantity": "the lasting energy of the relaxed slab and of all that left it, in eV", "methods_and_checks": ["Single points in VASP on structures from one r²SCAN trajectory for each member, counted from the slab at rest and the projectile far away. All the methods share those structures, and what an impact leaves is partly chance, so their agreement doesn't make a jump between members a trend. No such energy has been checked against a measurement. The periodic cells are small, which can change what leaves and the damage. Such cells were tested against much larger ones with Ar, on a learned potential. Where either cell lost an atom off its top, both lost as many in about 70%. The counts of broken bonds differed by 28% of their mean. Bonds are judged by distance."], "members": [{"member": "a point 0.1 Å from the highest Si atom", "note": "One k-point couples the damage to its periodic images, so each method's value includes +0.01 eV, by which a shifted 2×2 mesh changes r²SCAN's on the same structures.", "r²SCAN": 2.05, "r²SCAN+rVV10": 2.35, "PBEsol": 1.91, "RPBE": 1.14}, {"member": "a point 0.1 Å from the highest atom, which is F", "note": "The impact reaches the slab's back, so the slab wasn't relaxed. Its own record lists a doubt."}, {"member": "a point 0.1 Å from the middle of the widest gap between the top atoms", "note": "One k-point couples the damage to its periodic images, so each method's value includes +0.01 eV, by which a shifted 2×2 mesh changes r²SCAN's on the same structures. Its own record lists a doubt.", "r²SCAN": 2.17, "r²SCAN+rVV10": 2.46, "PBEsol": 1.93, "RPBE": 1.16}, {"member": "point 1 of an evenly scattered sequence", "note": "One k-point couples the damage to its periodic images, so each method's value includes +0.11 eV, by which a shifted 2×2 mesh changes r²SCAN's on the same structures.", "r²SCAN": 2.95, "r²SCAN+rVV10": 2.96, "PBEsol": 2.59, "RPBE": 2.99}, {"member": "point 2 of an evenly scattered sequence", "note": "One k-point couples the damage to its periodic images, so each method's value includes +0.17 eV, by which a shifted 2×2 mesh changes r²SCAN's on the same structures.", "r²SCAN": 4.38, "r²SCAN+rVV10": 4.31, "PBEsol": 3.84, "RPBE": 4.33}], "agreement": {"margin": 0.3, "all methods": {"on_each_member's_sign": {"agree": 4, "disagree": 0}, "on_each_pair's_order": {"agree": 5, "disagree": 0, "too_close_to_tell": 1}}, "r²SCAN+rVV10 against r²SCAN": {"on_each_member's_sign": {"agree": 4, "disagree": 0}, "on_each_pair's_order": {"agree": 5, "disagree": 0, "too_close_to_tell": 1}, "mean_difference": 0.132, "mean_absolute_difference_as_percent_of_the_mean_size": 5.8, "mean_absolute_difference_in_changes_between_members_as_percent_of_their_mean_size": 17.9}, "PBEsol against r²SCAN": {"on_each_member's_sign": {"agree": 4, "disagree": 0}, "on_each_pair's_order": {"agree": 5, "disagree": 0, "too_close_to_tell": 1}, "mean_difference": -0.32, "mean_absolute_difference_as_percent_of_the_mean_size": 11.1, "mean_absolute_difference_in_changes_between_members_as_percent_of_their_mean_size": 17.0}, "RPBE against r²SCAN": {"on_each_member's_sign": {"agree": 4, "disagree": 0}, "on_each_pair's_order": {"agree": 5, "disagree": 0, "too_close_to_tell": 1}, "mean_difference": -0.482, "mean_absolute_difference_as_percent_of_the_mean_size": 17.4, "mean_absolute_difference_in_changes_between_members_as_percent_of_their_mean_size": 51.6}}}]}